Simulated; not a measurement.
{"series": "The wires of MoP (WC type) along [2-1-10]", "what_changes": "the diameter, and with it the cross-section's shape and any surplus element", "about": "These values are gathered from the members' own records, and the series may have further members that aren't given here. A pair of members is compared in the methods that have both. The methods disagree on it if two put it in opposite orders, each by more than any stated margin, and it's otherwise too close to tell if one is within that margin. Signs are counted likewise. A percentage is null where the mean size is within the margin. Agreement between methods doesn't show that they're right.", "quantities": [{"quantity": "the ballistic conductance per area along [2-1-10], in 1/(fΩ m²)", "methods_and_checks": [{"for": ["0.48 nm, of Mo2P2", "0.58 nm, of Mo3P3", "1.58 nm, of Mo22P22"], "about": "Plane-wave DFT in VASP, for perfect, free-standing cuts through the crystal, relaxed in r²SCAN in their shortest repeat, and scaled to each other method's lattice. PBEsol+SOC has spin–orbit coupling. Sizes are nominal. The ballistic conductance counts the open channels at 300 K, and isn't a resistivity. It hasn't been checked against measurements."}, {"for": ["0.83 nm, of Mo6P6", "0.95 nm, of Mo8P8", "1.21 nm, of Mo13P13", "1.91 nm, of Mo32P32"], "about": "Plane-wave DFT in VASP, for perfect, free-standing cuts through the crystal, relaxed in r²SCAN in their shortest repeat, and scaled to each other method's lattice. Sizes are nominal. The ballistic conductance counts the open channels at 300 K, and isn't a resistivity. It hasn't been checked against measurements."}], "members": [{"member": "0.48 nm, of Mo2P2", "note": "In r²SCAN two starts ended in different states of the spins. ", "r²SCAN": 0.875, "PBEsol": 0.92, "RPBE": 0.894, "PBEsol+SOC": 0.946}, {"member": "0.58 nm, of Mo3P3", "note": "It has moments in r²SCAN, unlike the bulk in these runs. r²SCAN tends to overestimate a metal's moments, so they may be too large or spurious. The methods differ by over half on the largest moment, which is part of their spread. Its moments gain only 10 meV, on few k-points, and weren't checked on denser ones, which removed some such gains in other wires.", "r²SCAN": 0.902, "PBEsol": 1.15, "RPBE": 1.12, "PBEsol+SOC": 1.14}, {"member": "0.83 nm, of Mo6P6", "note": "It has moments in r²SCAN, unlike the bulk in these runs. r²SCAN tends to overestimate a metal's moments, so they may be too large or spurious. The methods differ by over half on the largest moment, which is part of their spread.", "r²SCAN": 0.506, "PBEsol": 0.644, "RPBE": 0.596}, {"member": "0.95 nm, of Mo8P8", "note": "It has moments in r²SCAN, unlike the bulk in these runs. r²SCAN tends to overestimate a metal's moments, so they may be too large or spurious.", "r²SCAN": 0.493, "PBEsol": 0.539, "RPBE": 0.552}, {"member": "1.21 nm, of Mo13P13", "note": "It has moments in r²SCAN, unlike the bulk in these runs. r²SCAN tends to overestimate a metal's moments, so they may be too large or spurious. The methods differ by over half on the largest moment, which is part of their spread. In r²SCAN two starts ended in different states of the spins, and this is the lowest that we found. In PBEsol two starts ended in different states of the spins. ", "r²SCAN": 0.362, "PBEsol": 0.568, "RPBE": 0.467}, {"member": "1.58 nm, of Mo22P22", "note": "It has moments in r²SCAN, unlike the bulk in these runs. r²SCAN tends to overestimate a metal's moments, so they may be too large or spurious. The methods differ by over half on the largest moment, which is part of their spread.", "r²SCAN": 0.442, "PBEsol": 0.432, "RPBE": 0.423, "PBEsol+SOC": 0.426}, {"member": "1.91 nm, of Mo32P32", "note": "It has moments in r²SCAN, unlike the bulk in these runs. r²SCAN tends to overestimate a metal's moments, so they may be too large or spurious.", "r²SCAN": 0.417, "PBEsol": 0.43, "RPBE": 0.409}], "agreement": {"margin": 0.02, "all methods": {"on_each_member's_sign": {"agree": 7, "disagree": 0}, "on_each_pair's_order": {"agree": 16, "disagree": 3, "too_close_to_tell": 2}}, "PBEsol against r²SCAN": {"on_each_member's_sign": {"agree": 7, "disagree": 0}, "on_each_pair's_order": {"agree": 16, "disagree": 3, "too_close_to_tell": 2}, "mean_difference": 0.098, "mean_absolute_difference_as_percent_of_the_mean_size": 17.7, "mean_absolute_difference_in_changes_between_members_as_percent_of_their_mean_size": 48.2}, "RPBE against r²SCAN": {"on_each_member's_sign": {"agree": 7, "disagree": 0}, "on_each_pair's_order": {"agree": 17, "disagree": 2, "too_close_to_tell": 2}, "mean_difference": 0.0663, "mean_absolute_difference_as_percent_of_the_mean_size": 13.0, "mean_absolute_difference_in_changes_between_members_as_percent_of_their_mean_size": 38.8}, "PBEsol+SOC against r²SCAN": {"on_each_member's_sign": {"agree": 3, "disagree": 0}, "on_each_pair's_order": {"agree": 3, "disagree": 0}, "mean_difference": 0.0977, "mean_absolute_difference_as_percent_of_the_mean_size": 14.6, "mean_absolute_difference_in_changes_between_members_as_percent_of_their_mean_size": 55.2}}}, {"quantity": "the excess energy over the bulk and any surplus element, for the nominal surface, in J/m²", "methods_and_checks": [{"for": ["0.48 nm, of Mo2P2", "0.58 nm, of Mo3P3", "1.58 nm, of Mo22P22"], "about": "Plane-wave DFT in VASP, for perfect, free-standing cuts through the crystal, relaxed in r²SCAN in their shortest repeat, and scaled to each other method's lattice. PBEsol+SOC has spin–orbit coupling. Sizes are nominal. The ballistic conductance counts the open channels at 300 K, and isn't a resistivity. It hasn't been checked against measurements."}, {"for": ["0.83 nm, of Mo6P6", "0.95 nm, of Mo8P8", "1.21 nm, of Mo13P13", "1.91 nm, of Mo32P32"], "about": "Plane-wave DFT in VASP, for perfect, free-standing cuts through the crystal, relaxed in r²SCAN in their shortest repeat, and scaled to each other method's lattice. Sizes are nominal. The ballistic conductance counts the open channels at 300 K, and isn't a resistivity. It hasn't been checked against measurements."}], "members": [{"member": "0.48 nm, of Mo2P2", "note": "In r²SCAN two starts ended in different states of the spins. ", "r²SCAN": 2.27, "PBEsol": 2.48, "RPBE": 1.89}, {"member": "0.58 nm, of Mo3P3", "note": "It has moments in r²SCAN, unlike the bulk in these runs. r²SCAN tends to overestimate a metal's moments, so they may be too large or spurious. The methods differ by over half on the largest moment, which is part of their spread. Its moments gain only 10 meV, on few k-points, and weren't checked on denser ones, which removed some such gains in other wires.", "r²SCAN": 2.32, "PBEsol": 2.54, "RPBE": 1.94}, {"member": "0.83 nm, of Mo6P6", "note": "It has moments in r²SCAN, unlike the bulk in these runs. r²SCAN tends to overestimate a metal's moments, so they may be too large or spurious. The methods differ by over half on the largest moment, which is part of their spread.", "r²SCAN": 2.41, "PBEsol": 2.62, "RPBE": 2.04}, {"member": "0.95 nm, of Mo8P8", "note": "It has moments in r²SCAN, unlike the bulk in these runs. r²SCAN tends to overestimate a metal's moments, so they may be too large or spurious.", "r²SCAN": 2.53, "PBEsol": 2.73, "RPBE": 2.16}, {"member": "1.21 nm, of Mo13P13", "note": "It has moments in r²SCAN, unlike the bulk in these runs. r²SCAN tends to overestimate a metal's moments, so they may be too large or spurious. The methods differ by over half on the largest moment, which is part of their spread. In r²SCAN two starts ended in different states of the spins, and this is the lowest that we found. In PBEsol two starts ended in different states of the spins. ", "r²SCAN": 2.43, "PBEsol": 2.64, "RPBE": 2.08}, {"member": "1.58 nm, of Mo22P22", "note": "It has moments in r²SCAN, unlike the bulk in these runs. r²SCAN tends to overestimate a metal's moments, so they may be too large or spurious. The methods differ by over half on the largest moment, which is part of their spread.", "r²SCAN": 2.49, "PBEsol": 2.67, "RPBE": 2.11}, {"member": "1.91 nm, of Mo32P32", "note": "It has moments in r²SCAN, unlike the bulk in these runs. r²SCAN tends to overestimate a metal's moments, so they may be too large or spurious.", "r²SCAN": 2.4, "PBEsol": 2.6, "RPBE": 2.05}], "agreement": {"margin": 0.03, "all methods": {"on_each_member's_sign": {"agree": 7, "disagree": 0}, "on_each_pair's_order": {"agree": 17, "disagree": 0, "too_close_to_tell": 4}}, "PBEsol against r²SCAN": {"on_each_member's_sign": {"agree": 7, "disagree": 0}, "on_each_pair's_order": {"agree": 17, "disagree": 0, "too_close_to_tell": 4}, "mean_difference": 0.204, "mean_absolute_difference_as_percent_of_the_mean_size": 8.5, "mean_absolute_difference_in_changes_between_members_as_percent_of_their_mean_size": 13.0}, "RPBE against r²SCAN": {"on_each_member's_sign": {"agree": 7, "disagree": 0}, "on_each_pair's_order": {"agree": 17, "disagree": 0, "too_close_to_tell": 4}, "mean_difference": -0.369, "mean_absolute_difference_as_percent_of_the_mean_size": 15.3, "mean_absolute_difference_in_changes_between_members_as_percent_of_their_mean_size": 13.9}}}]}